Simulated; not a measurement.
{"material": "P6₃/mmc Tm(10-10) on I4₁/a CaMoO₄(001)", "family": "metals on semiconductors and insulators", "design": {"substrate": "CaMoO4", "film": "Tm", "fit": 1}, "method": "One abrupt interface between two stoichiometric slabs in vacuum, at 0 K, with the film strained to the substrate. The bulk runs that line the slabs up are on that build too, but HSE06's edges are from an earlier one, and keep the places that they have there against the middle of r²SCAN+rVV10's gap. Indices are on the axes of each space group's standard setting. Each crystal was relaxed beforehand in r²SCAN+rVV10 in VASP. The learned potential PET-MAD ranked its faces and endings, and with D3 chose the arrangement, and but for magnetic metals and some other magnets set the film's thinning and inner displacements and each slab's far face, which DFT holds as they are. On earlier builds of our DFT code (PAW, 480 eV, dipole correction), r²SCAN+rVV10 first relaxed up to 6 Å on each side of the interface, and the same atoms of each slab alone, for up to three pairs of endings. The values are those of the pair with the highest work of separation less the cost of its two cuts, which is the potential's less what the bare slabs gain in DFT. Band edges are those of the unstrained bulk crystals in HSE06, plus any spin–orbit shift, lined up by the atoms' potentials in each slab's middle, and followed to the interface along any field there. The spin–orbit shifts of CaMoO₄ are from r²SCAN in VASP.", "check_against_measurements": {"summary": "The barriers were compared with published measurements on 249 pairs, whatever face was measured and with a pair's two barriers related by its measured gap, and were 0.45 eV off for electrons and 0.53 for holes (root mean square), with the largest misses on wide gaps. Their differences between two substrates under one metal beat predicting none, though for electrons only narrowly without the gaps of over 5 eV, but those between two metals on one substrate didn't: they were 0.44 eV off against 0.38, though 70% of those measured at 0.2 eV or more had the right sign. The works were compared with those of 62 pairs, mostly from liquid drops on ceramics or glass and then raised by 28% (the median by which the solid metals' calculated surface energies exceed their liquids' measured surface tensions), and were 0.76 J/m² too high on average, most of all on nitrides, SiC and diamond, and their differences were worse than predicting none (1.04 against 0.54 J/m²). The dipole is unchecked. Where two metals' barriers were calculated to differ by 0.65 eV or more, the measured difference was typically a third of that, so a ranking of metals is the calculation's, and may not hold in real contacts. The 25 electron barriers that were calculated at 0.6 eV or less, with 1.5 eV or more for holes, were 0.5 eV too low on average. About a fifth of the library was added after this comparison: most of its magnets, ordered alloys and semimetals, every crystal of over 24 atoms, and those with Pr, Nd or a noble gas. Eleven electron barriers with those metals, seven of them Cr's, were then 0.77 eV off, or 0.43 without Cr on BN, which was 2.2 eV too low. Three more were stopped unfinished.", "properties": {"electron barrier": {"bar": "missed, with an error in a change of substrate of 0.63 eV, against a bar of 0.40 and 1.31 for predicting no change", "least_change_taken_as_resolved": "0.65 eV"}, "hole barrier": {"bar": "missed, with an error in a change of substrate of 0.80 eV, against a bar of 0.40 and 1.71 for predicting no change", "least_change_taken_as_resolved": "0.8 eV"}}, "failed": {"a barrier's change between two metals on one substrate": "an error of 0.44 eV, against a bar of 0.40 and 0.38 for predicting no change", "work of separation": "an error in a change of 1.04 J/m², against a bar of 0.45 and 0.54 for predicting no change"}}, "known_limit": "Against measurements of liquid metals on crystals with a gap, this method's works of separation did worse than predicting no change. They are those of ideal, clean faces, and can be many times the measured ones, above all on diamond, SiC and nitrides. Our DFT code often warns that a k-mesh, which is shifted off Γ, lacks the crystal's symmetry. For 107 bulk crystals with that warning, the HSE06 gaps were within 0.1 eV of VASP's. Its effect on the slabs is untested.", "warnings": ["Nothing tests how far the two crystals would react in time, or whether this interface could be grown. Other faces, endings or oxygen contents can give very different values."], "caution": "Some of these results are doubtful; see the notes after them.", "substrate": {"formula": "CaMoO4", "space_group": "I4_1/a", "lattice_lengths_A": [5.209, 5.209, 11.305], "face": "(001)", "cells_in_the_ending": 1, "outer_planes_before_relaxing": "O₂, CaMo at 1.0 Å, O₂ at 1.9 Å, O₂ at 2.8 Å", "on_the_relaxed_bare_face": "each element's outermost atom lies at a depth of 0.0 Å for O, 1.0 Å for Mo and 1.0 Å for Ca", "hse06_gap_eV": 4.82, "r2scan_rvv10_gap_without_spin_orbit_coupling_eV": 3.74, "spin_orbit_coupling_included": true, "bare_ionisation_energy_eV": 8.45, "bare_electron_affinity_eV": 3.63}, "film": {"formula": "Tm", "space_group": "P6_3/mmc", "lattice_lengths_A": [3.548, 3.548, 5.491], "face": "(10-10)", "cells_in_the_ending": 1, "outer_planes_before_relaxing": "Tm, Tm at 1.0 Å", "note": "The lattice lengths are the unstrained crystal's, and the bare levels the strained film's.", "bare_work_function_eV": 3.58}, "fit": "4 cells of Tm(10-10) on 3 of CaMoO₄(001), with [1-210] along [110], in 81.4 Å² and 158 atoms; the film is strained by +3.8% and +0.6% in the plane and −1.7% along its normal", "values": {"electron_barrier_eV": 0.38, "hole_barrier_eV": 4.44, "work_of_separation_J_per_m2": 3.07, "shortest_distance_across_A": 2.12, "interface_dipole_eV": -0.43}, "standard_errors": {"electron_barrier_eV": 0.2, "hole_barrier_eV": 0.2, "interface_dipole_eV": 0.2}, "definitions": {"electron_barrier_eV": "The substrate's conduction edge less the Fermi level.", "hole_barrier_eV": "The Fermi level less the substrate's valence edge.", "work_of_separation_J_per_m2": "The energy to part the interface into two relaxed slabs, with the film still strained.", "shortest_distance_across_A": "The shortest distance between an atom of the substrate and one of the film.", "interface_dipole_eV": "How far joining raises the film's levels against the substrate's, from where a common vacuum level puts them.", "standard_errors": "Rough allowances for tied endings, a field in a slab, charge in r²SCAN's bands or a semimetal's gap on the k-mesh. They aren't statistical, and leave out the method's own error."}, "search": ["the learned potential PET-MAD, with D3's dispersion, relaxed 32 placings, and has a work of separation of 2.93 J/m² for this one", "CaMoO₄ ends, before relaxing and in one cell of its face, in O₂, CaMo at 1.0 Å, O₂ at 1.9 Å, O₂ at 2.8 Å", "Tm ends, before relaxing and in one cell of its face, in Tm, Tm at 1.0 Å", "the potential has no spin, and was given Y in place of Tm"], "other_endings": [], "bonding": "shortest distance across 2.12 Å (Tm–O, the film's atom first); contacts within 1.17 times their covalent radii and 0.7 Å of both atoms' shortest: Tm–O 35.6 per nm² at 2.12–2.60 Å", "structure": {"cell_A": [[5.209, 5.209, 0.0], [-10.418, 5.209, 0.0], [0.0, 0.0, 44.8]], "symbols": "O O Ca Mo O O O O Ca Mo O O O O Ca Mo O O O O Ca Mo O O O O Ca Mo O O O O Ca Mo O O O O Ca Mo O O O O Ca Mo O O O O Ca Mo O O O O Ca Mo O O O O Ca Mo O O O O Ca Mo O O O O Ca Mo O O O O Ca Mo O O O O Ca Mo O O O O Ca Mo O O O O Ca Mo O O O O Ca Mo O O O O Ca Mo O O O O Ca Mo O O O O Ca Mo O O Tm Tm Tm Tm Tm Tm Tm Tm Tm Tm Tm Tm Tm Tm Tm Tm Tm Tm Tm Tm Tm Tm Tm Tm Tm Tm Tm Tm Tm Tm Tm Tm", "substrate_atoms": 126, "positions_from_the_learned_potential_A": [[-4.33, 9.27, 7.0], [-0.88, 6.37, 7.0], [-2.61, 7.81, 8.03], [-5.21, 5.21, 7.98], [-6.5, 4.32, 8.88], [-3.93, 6.1, 8.88], [-3.95, 8.66, 9.82], [-1.25, 6.97, 9.82], [-2.61, 5.21, 10.75], [-5.21, 7.81, 10.76], [-6.01, 3.85, 11.73], [-4.41, 6.57, 11.73], [-1.81, 6.55, 12.64], [-3.4, 9.08, 12.64], [-5.21, 5.21, 13.61], [-2.6, 7.81, 13.61], [-3.87, 7.01, 14.57], [-6.55, 3.4, 14.57], [-1.34, 6.01, 15.47], [-3.87, 9.62, 15.47], [-5.21, 7.81, 16.43], [-2.6, 5.21, 16.43], [-3.4, 6.47, 17.4], [-7.01, 3.95, 17.4], [-4.41, 9.16, 18.29], [-0.8, 6.47, 18.29], [-2.6, 7.81, 19.26], [-5.21, 5.21, 19.26], [-6.47, 4.41, 20.23], [-3.95, 6.01, 20.23], [-3.88, 8.64, 21.11], [-1.26, 7.05, 21.22], [-2.58, 5.18, 22.03], [-5.19, 7.87, 22.03], [-6.31, 3.78, 23.27], [-4.45, 6.56, 22.94], [-1.86, 6.41, 23.99], [-3.26, 9.42, 25.8], [-5.03, 5.2, 24.61], [-1.95, 7.84, 25.06], [-2.33, 6.94, 26.99], [-5.88, 3.8, 26.18], [0.88, 4.06, 7.0], [-6.09, 6.37, 7.0], [2.6, 2.6, 8.03], [-0.0, 0.0, 7.98], [3.92, 4.32, 8.88], [-9.14, 6.1, 8.88], [1.26, 3.45, 9.82], [-6.46, 6.97, 9.82], [-7.82, 5.21, 10.75], [-0.0, 2.6, 10.76], [-6.01, 9.06, 11.73], [0.8, 1.36, 11.73], [-7.01, 6.55, 12.64], [1.81, 3.87, 12.64], [0.0, 0.0, 13.61], [2.6, 2.6, 13.61], [1.34, 1.81, 14.57], [-6.55, 8.61, 14.57], [-6.55, 6.01, 15.47], [1.34, 4.41, 15.47], [0.0, 2.6, 16.43], [-7.81, 5.21, 16.43], [-8.61, 6.47, 17.4], [3.4, 3.95, 17.4], [0.8, 3.95, 18.29], [-6.01, 6.47, 18.29], [2.6, 2.6, 19.26], [0.0, 0.0, 19.26], [3.95, 4.41, 20.23], [-9.16, 6.01, 20.23], [1.2, 3.41, 21.27], [-6.62, 7.11, 21.27], [-7.81, 5.18, 21.9], [0.03, 2.48, 22.23], [-5.75, 9.13, 23.15], [0.97, 1.22, 23.13], [-6.07, 6.95, 25.84], [2.08, 4.05, 24.18], [-10.23, 5.31, 24.94], [2.81, 3.33, 25.64], [-8.5, 7.07, 27.3], [-6.02, 9.52, 27.15], [-4.33, 4.06, 7.0], [-0.88, 1.16, 7.0], [-2.61, 2.6, 8.03], [-0.0, 5.21, 7.98], [-1.29, 4.32, 8.88], [1.28, 6.1, 8.88], [-3.95, 3.45, 9.82], [-1.25, 1.76, 9.82], [2.6, 5.21, 10.75], [-0.0, 7.81, 10.76], [-0.8, 3.85, 11.73], [0.8, 6.57, 11.73], [-1.81, 1.34, 12.64], [-3.4, 3.87, 12.64], [0.0, 5.21, 13.61], [-2.6, 2.6, 13.61], [1.34, 7.01, 14.57], [-1.34, 3.4, 14.57], [-1.34, 0.8, 15.47], [-3.87, 4.41, 15.47], [-5.21, 2.6, 16.43], [2.6, 5.21, 16.43], [1.81, 6.47, 17.4], [-1.81, 3.95, 17.4], [-4.41, 3.95, 18.29], [-0.8, 1.26, 18.29], [-2.6, 2.6, 19.26], [0.0, 5.21, 19.26], [-1.26, 4.41, 20.23], [1.26, 6.01, 20.23], [-4.06, 3.48, 21.19], [-1.3, 1.73, 21.33], [2.58, 5.11, 22.02], [-5.23, 2.63, 22.21], [-0.88, 3.54, 23.42], [0.9, 6.49, 22.93], [-0.92, 1.86, 25.83], [-3.54, 3.69, 23.88], [0.1, 5.27, 24.61], [-2.3, 3.21, 25.09], [-3.37, 2.87, 26.98], [-1.27, 4.5, 26.3], [-5.98, 9.59, 37.8], [-1.42, 2.42, 36.74], [-7.28, 8.29, 34.73], [2.49, 6.33, 33.71], [-5.97, 9.59, 31.7], [-1.39, 2.41, 30.49], [-7.24, 8.33, 28.76], [2.8, 6.07, 27.12], [-2.07, 5.68, 37.8], [-2.72, 8.93, 36.74], [-3.37, 4.38, 34.73], [-4.02, 7.64, 33.71], [-2.05, 5.68, 31.51], [-2.71, 8.92, 30.49], [-2.8, 4.84, 27.85], [-4.35, 7.86, 26.94], [-8.58, 6.98, 37.8], [1.19, 5.02, 36.74], [-9.88, 5.68, 34.73], [-0.11, 3.73, 33.71], [-8.6, 6.97, 31.68], [1.13, 5.07, 30.47], [-9.89, 5.62, 28.64], [0.27, 3.36, 27.26], [-4.67, 3.07, 37.8], [-5.33, 6.33, 36.74], [-0.77, 6.98, 34.73], [-6.63, 5.03, 33.71], [-4.66, 3.08, 31.48], [-5.3, 6.27, 30.47], [-0.29, 7.51, 27.74], [-7.03, 5.4, 27.06]], "relaxed_positions_A": [[-4.33, 9.27, 7.0], [-0.88, 6.37, 7.0], [-2.61, 7.81, 8.03], [-5.21, 5.21, 7.98], [-6.5, 4.32, 8.88], [-3.93, 6.1, 8.88], [-3.95, 8.66, 9.82], [-1.25, 6.97, 9.82], [-2.61, 5.21, 10.75], [-5.21, 7.81, 10.76], [-6.01, 3.85, 11.73], [-4.41, 6.57, 11.73], [-1.81, 6.55, 12.64], [-3.4, 9.08, 12.64], [-5.21, 5.21, 13.61], [-2.6, 7.81, 13.61], [-3.87, 7.01, 14.57], [-6.55, 3.4, 14.57], [-1.34, 6.01, 15.47], [-3.87, 9.62, 15.47], [-5.21, 7.81, 16.43], [-2.6, 5.21, 16.43], [-3.4, 6.47, 17.4], [-7.01, 3.95, 17.4], [-4.41, 9.16, 18.29], [-0.8, 6.47, 18.29], [-2.6, 7.81, 19.26], [-5.21, 5.21, 19.26], [-6.47, 4.41, 20.23], [-3.95, 6.01, 20.23], [-3.9, 8.65, 21.07], [-1.27, 7.08, 21.25], [-2.57, 5.2, 22.02], [-5.24, 7.88, 21.98], [-6.36, 3.82, 23.23], [-4.5, 6.54, 22.87], [-2.03, 6.27, 24.04], [-3.56, 10.07, 26.66], [-4.86, 5.24, 24.59], [-1.75, 7.83, 24.86], [-2.3, 6.95, 26.83], [-6.1, 3.96, 26.01], [0.88, 4.06, 7.0], [-6.09, 6.37, 7.0], [2.6, 2.6, 8.03], [-0.0, 0.0, 7.98], [3.92, 4.32, 8.88], [-9.14, 6.1, 8.88], [1.26, 3.45, 9.82], [-6.46, 6.97, 9.82], [-7.82, 5.21, 10.75], [0.0, 2.6, 10.76], [-6.01, 9.06, 11.73], [0.8, 1.36, 11.73], [-7.01, 6.55, 12.64], [1.81, 3.87, 12.64], [0.0, 0.0, 13.61], [2.6, 2.6, 13.61], [1.34, 1.81, 14.57], [-6.55, 8.61, 14.57], [-6.55, 6.01, 15.47], [1.34, 4.41, 15.47], [0.0, 2.6, 16.43], [-7.81, 5.21, 16.43], [-8.61, 6.47, 17.4], [3.4, 3.95, 17.4], [0.8, 3.95, 18.29], [-6.01, 6.47, 18.29], [2.6, 2.6, 19.26], [0.0, 0.0, 19.26], [3.95, 4.41, 20.23], [-9.16, 6.01, 20.23], [1.2, 3.38, 21.29], [-6.64, 7.09, 21.19], [-7.82, 5.18, 21.93], [0.03, 2.52, 22.32], [-5.82, 9.13, 23.13], [0.95, 1.16, 23.1], [-5.82, 7.06, 25.78], [1.82, 3.75, 24.13], [-10.3, 5.36, 24.91], [2.82, 3.51, 25.64], [-7.58, 6.16, 29.17], [-6.14, 9.73, 27.04], [-4.33, 4.06, 7.0], [-0.88, 1.16, 7.0], [-2.61, 2.6, 8.03], [-0.0, 5.21, 7.98], [-1.29, 4.32, 8.88], [1.28, 6.1, 8.88], [-3.95, 3.45, 9.82], [-1.25, 1.76, 9.82], [2.6, 5.21, 10.75], [0.0, 7.81, 10.76], [-0.8, 3.85, 11.73], [0.8, 6.57, 11.73], [-1.81, 1.34, 12.64], [-3.4, 3.87, 12.64], [0.0, 5.21, 13.61], [-2.6, 2.6, 13.61], [1.34, 7.01, 14.57], [-1.34, 3.4, 14.57], [-1.34, 0.8, 15.47], [-3.87, 4.41, 15.47], [-5.21, 2.6, 16.43], [2.6, 5.21, 16.43], [1.81, 6.47, 17.4], [-1.81, 3.95, 17.4], [-4.41, 3.95, 18.29], [-0.8, 1.26, 18.29], [-2.6, 2.6, 19.26], [0.0, 5.21, 19.26], [-1.26, 4.41, 20.23], [1.26, 6.01, 20.23], [-4.02, 3.46, 21.18], [-1.28, 1.74, 21.41], [2.59, 5.05, 22.11], [-5.19, 2.61, 22.24], [-0.97, 3.72, 23.35], [0.84, 6.32, 22.8], [-0.87, 2.07, 28.14], [-3.68, 3.48, 23.81], [0.16, 5.31, 24.6], [-2.28, 3.25, 24.95], [-3.49, 2.99, 26.81], [-1.17, 4.23, 26.17], [-5.83, 9.67, 37.31], [-1.28, 2.5, 36.25], [-7.14, 8.37, 34.24], [2.63, 6.41, 33.22], [-5.81, 9.66, 31.33], [-1.29, 2.54, 30.23], [-7.08, 8.49, 28.6], [2.75, 6.28, 27.07], [-1.93, 5.76, 37.31], [-2.58, 9.01, 36.25], [-3.23, 4.46, 34.24], [-3.88, 7.72, 33.22], [-1.96, 5.79, 31.1], [-2.57, 9.15, 30.26], [-2.77, 4.9, 27.63], [-4.21, 8.0, 26.81], [-8.44, 7.06, 37.31], [1.33, 5.1, 36.25], [-9.74, 5.76, 34.24], [0.03, 3.81, 33.22], [-8.43, 7.05, 31.18], [1.17, 5.22, 30.33], [-9.79, 5.78, 28.31], [0.42, 3.73, 27.47], [-4.53, 3.15, 37.31], [-5.18, 6.41, 36.25], [-0.62, 7.07, 34.24], [-6.48, 5.11, 33.22], [-4.58, 3.22, 31.11], [-5.24, 6.32, 30.13], [-0.32, 7.68, 27.58], [-6.85, 5.7, 27.07]], "largest_force_eV_per_A": 0.064}, "notes_on_the_results": {"warnings": ["The Fermi level has reached r²SCAN's own conduction band, whose carriers hold it back, so the barriers are less sure. The edges are read just behind the relaxed atoms.", "The joined cell has rearranged, moving an atom of O in CaMoO₄ by 4.4 Å, and another search could end elsewhere.", "The crystals have begun to react or mix, and the values include that. These atoms have lost at least half of their shortest bonds to their own crystal, and are bonded to the other: 4 O of CaMoO₄ (from Mo to Tm) and 1 Mo of CaMoO₄ (from O to Tm).", "The 4f electrons of Tm are held in the core, as for a trivalent atom. The earlier builds, which ran the first relaxations and any first HSE06 run, had pslibrary's PAW files with an added f projector that was set by agreement with VASP."]}, "run_times": ["structure search with the learned potential PET-MAD and D3 (158 atoms): 524 s on 16 vCPUs (AMD EPYC).", "r²SCAN+rVV10 potentials and edges of a bulk crystal in our DFT code (12 atoms): 6 s on 16 vCPUs (AMD EPYC).", "HSE06 band edges of a bulk crystal in our DFT code (12 atoms): 10 s on 16 vCPUs (AMD EPYC).", "r²SCAN+rVV10 relaxation of a slab in our DFT code, 4 runs (32 to 158 atoms): 50 to 3,402 s each on 16 vCPUs (AMD EPYC, Intel Xeon).", "r²SCAN+rVV10 single point of a slab in our DFT code (158 atoms): 852 s on 60 vCPUs (Intel Xeon).", "r²SCAN+rVV10 single point of a slab in our DFT code, 2 runs (32 to 126 atoms): 75 to 193 s each on 16 vCPUs (AMD EPYC, Intel Xeon).", "r²SCAN+rVV10 single point of a slab in our DFT code (158 atoms): 754 s on 32 vCPUs (Intel Xeon).", "r²SCAN+rVV10 single point of a slab in our DFT code (126 atoms): 400 s on 16 vCPUs (Intel Xeon).", "r²SCAN+rVV10 single point of a slab in our DFT code (32 atoms): 36 s on 8 vCPUs (AMD EPYC).", "potentials and band edges of a bulk crystal in our DFT code, in r²SCAN+rVV10 (12 atoms): 5 s on 16 vCPUs (AMD EPYC).", "HSE06 band edges of CaMoO₄, at listed points and over the zone, in our DFT code (12 atoms): 20 s on 16 vCPUs (AMD EPYC)."]}